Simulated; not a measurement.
{"formula": "FrGaS2", "space_group": "C2/c", "property": "relaxed structure and formation energy", "method": {"name": "r²SCAN+rVV10", "program": "dft", "known_error": "On compounds with a large volume per atom in our tests, it missed measured formation enthalpies by 0.06 eV per atom and volumes by 1.7% on average."}, "notes": ["A learned potential took the relaxation's first steps, and DFT finished it. No distortion of lower symmetry was looked for, except any that an order of spins or orbitals brings, so the crystal may be unstable against one.", "The values with spin–orbit coupling rest on a further run, with no atom moved. All the others leave it out.", "The hull is built from a list of measured and predicted phases of these elements, in the same method. Most of those were relaxed by a learned potential and then loosely by DFT, which in a few left the potential's cell as it was.", "Our list of phases has no other structure of this formula, so none was compared.", "Nearly all the compounds of Fr from which the hull is built are copies of like elements' compounds, so a missing competing phase is likelier than usual.", "Francium has no stable isotope, so this crystal is radioactive.", "The gap in r²SCAN+rVV10 is typically 20 to 30% too narrow, by our tests."], "structure": {"cell": {"a": 7.41, "b": 12.411, "c": 5.924, "beta": 113.16}, "sites": [["Fr", "4e", 0, 0.1454, 0.25], ["Ga", "4e", 0, 0.5026, 0.25], ["S", "8f", 0.1798, 0.4003, 0.0926]], "relaxed_in": "r²SCAN+rVV10", "before_relaxation": {"source": "a guess, made by putting other elements into another crystal's structure, with its cell estimated from like compounds, by learned potentials and a fit to DFT's volumes", "space_group": "C2/c", "cell": {"a": 7.604, "b": 12.456, "c": 5.974, "beta": 112.82}, "sites": [["Fr", "4e", 0, 0.1438, 0.25], ["Ga", "4e", 0, 0.503, 0.25], ["S", "8f", 0.1793, 0.4001, 0.0934]]}}, "values": {"formation_energy_eV_per_atom": -1.229, "energy_above_hull_meV_per_atom": 0, "band_gap_eV": 3.55, "gap_is_direct": false, "least_direct_gap_eV": 3.56, "density_g_per_cm3": 4.73, "volume_Å3_per_atom": 31.3, "magnetic_order": "none", "formation_energy_with_spin_orbit_eV_per_atom": -1.23, "band_gap_with_spin_orbit_eV": 3.55, "least_direct_gap_with_spin_orbit_eV": 3.56, "dimensions_of_bonding": 3, "is_polar": false, "nearest_neighbours_Å": {"Ga–S": 2.28, "Fr–S": 3.69}, "neighbours": {"Fr": "8 S (2 at 3.69, 4 at 3.72 and 2 at 3.74 Å)", "Ga": "4 S (2 at 2.28 and 2 at 2.29 Å) [GaS₄ tetrahedron, angles 99 to 116°]", "S": "2 Ga at 2.28 and 2.29 Å (81° apart) and 4 Fr (1 at 3.69, 2 at 3.72 and 1 at 3.74 Å)"}, "shortest_distances_of_other_pairs_Å": {"Ga–Ga": 2.96}, "lowest_mixture_of_other_formulas": [{"formula": "Fr4Ga2S5", "space_group": "P-1", "share_of_atoms": 0.55, "formation_energy_eV_per_atom": -1.272, "structure_is_by_analogy": true}, {"formula": "FrGa3S5", "space_group": "P2_1/c", "share_of_atoms": 0.45, "formation_energy_eV_per_atom": -1.036, "structure_is_by_analogy": true}], "energy_above_that_mixture_meV_per_atom": -63}, "notes_on_the_results": {"notes": ["Through its 4 S, Ga shares edges with 2 Ga. That count leaves out Fr.", "The formation energy is relative to bcc Fr (a calculated form, as the solid has never been made), α-Ga and orthorhombic S₈.", "The relaxed crystal is itself among the listed phases, one built by analogy with a form of CsGaS₂.", "No moments survive from a start with parallel spins.", "The band gap is indirect, from a point near k = (0, 0.53, 0) to Γ. At their nearest, the two edges' k-points lie 0.27 Å⁻¹ apart. The least direct gap lies at Γ. Here k is in the reciprocal axes of the conventional cell."]}, "run_times": {"relaxation_and_ground_state": ["The learned potential PET-MAD, first guess at the structure, which DFT may not use (8 atoms): 14 s on 4 vCPUs (AMD EPYC).", "r²SCAN+rVV10 single point, 3 runs (8 atoms): from 18 s (150 k-points) to 31 s (24 k-points) on 4 vCPUs, summing to 78 s.", "r²SCAN+rVV10 relaxation (8 atoms, 36 k-points, 6 steps): 52 s on 4 vCPUs (AMD EPYC).", "r²SCAN+rVV10 single point with band energies (8 atoms, 36 k-points, bands at 98 k-points): 14 s on 16 vCPUs (Intel Xeon).", "r²SCAN+rVV10 single point with band energies (8 atoms, 36 k-points, bands at 34 k-points): 14 s on 4 vCPUs (AMD EPYC).", "r²SCAN+rVV10+SOC single point with band energies (8 atoms, 24 k-points, bands at 12 k-points): 21 s on 16 vCPUs (AMD EPYC).", "Together these used 20 vCPU-minutes."]}}